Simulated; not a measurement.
{"material": "I4/m Nb₅Te₄(100) on Ia-3 Lu₂O₃(110)", "family": "metals on semiconductors and insulators", "design": {"substrate": "Lu2O3", "film": "Nb5Te4", "fit": 1}, "method": "One abrupt interface between two stoichiometric slabs in vacuum, at 0 K, with the film strained to the substrate. Indices are on the axes of each space group's standard setting. Each crystal was relaxed beforehand in r²SCAN+rVV10 in VASP. The learned potential PET-MAD ranked its faces and endings, and with D3 chose the arrangement, and but for magnetic metals and some other magnets set the film's thinning and inner displacements and each slab's far face, which DFT holds as they are. r²SCAN+rVV10 in our DFT code (PAW, 480 eV, dipole correction) relaxed up to 6 Å on each side of the interface, and the same atoms of each slab alone, for up to three pairs of endings. The values are those of the pair with the highest work of separation less the cost of its two cuts, which is the potential's less what the bare slabs gain in DFT. Band edges are those of the unstrained bulk crystals in HSE06, plus any spin–orbit shift from r²SCAN in VASP, lined up by the atoms' potentials in each slab's middle, and followed to the interface along any field there.", "check_against_measurements": {"summary": "The barriers were compared with published measurements on 249 pairs, whatever face was measured and with a pair's two barriers related by its measured gap, and were 0.45 eV off for electrons and 0.53 for holes (root mean square), with the largest misses on wide gaps. Their differences between two substrates under one metal beat predicting none, though for electrons only narrowly without the gaps of over 5 eV, but those between two metals on one substrate didn't: they were 0.44 eV off against 0.38, though 70% of those measured at 0.2 eV or more had the right sign. The works were compared with those of 62 pairs, mostly from liquid drops on ceramics or glass and then raised by 28% (the median by which the solid metals' calculated surface energies exceed their liquids' measured surface tensions), and were 0.76 J/m² too high on average, most of all on nitrides, SiC and diamond, and their differences were worse than predicting none (1.04 against 0.54 J/m²). The dipole is unchecked. Where two metals' barriers were calculated to differ by 0.65 eV or more, the measured difference was typically a third of that, so a ranking of metals is the calculation's, and may not hold in real contacts. The 25 electron barriers that were calculated at 0.6 eV or less, with 1.5 eV or more for holes, were 0.5 eV too low on average. About a fifth of the library was added after this comparison: most of its magnets, ordered alloys and semimetals, every crystal of over 24 atoms, and those with Pr, Nd or a noble gas. Eleven electron barriers with those metals, seven of them Cr's, were then 0.77 eV off, or 0.43 without Cr on BN, which was 2.2 eV too low. Three more were stopped unfinished.", "properties": {"electron barrier": {"bar": "missed, with an error in a change of substrate of 0.63 eV, against a bar of 0.40 and 1.31 for predicting no change", "least_change_taken_as_resolved": "0.65 eV"}, "hole barrier": {"bar": "missed, with an error in a change of substrate of 0.80 eV, against a bar of 0.40 and 1.71 for predicting no change", "least_change_taken_as_resolved": "0.8 eV"}}, "failed": {"a barrier's change between two metals on one substrate": "an error of 0.44 eV, against a bar of 0.40 and 0.38 for predicting no change", "work of separation": "an error in a change of 1.04 J/m², against a bar of 0.45 and 0.54 for predicting no change"}}, "warnings": ["The 4f electrons of Lu are held in the core, as for a trivalent atom, by pslibrary's PAW files with an added f projector that was set by agreement with VASP.", "Only those faces of Lu₂O₃ that have small cells were tried, so it may have one of lower energy.", "Nothing tests how far the two crystals would react in time, or whether this interface could be grown. Other faces, endings or oxygen contents can give very different values."], "caution": "Some of these results are doubtful; see the notes after them.", "substrate": {"formula": "Lu2O3", "space_group": "Ia-3", "face": "(110)", "cells_in_the_ending": 1, "outer_planes_before_relaxing": "LuO₃, Lu₃O₂ at 0.4 Å, O at 0.6 Å, Lu₃O₃ at 2.0 Å", "on_the_relaxed_bare_face": "each element's outermost atom lies at a depth of 0.0 Å for O and 0.2 Å for Lu", "hse06_gap_eV": 5.72, "r2scan_rvv10_gap_without_spin_orbit_coupling_eV": 4.64, "spin_orbit_coupling_included": true, "bare_ionisation_energy_eV": 6.21, "bare_electron_affinity_eV": 0.5}, "film": {"formula": "Nb5Te4", "space_group": "I4/m", "face": "(100)", "cells_in_the_ending": 1, "outer_planes_before_relaxing": "Te, Nb at 1.0 Å, Nb at 1.7 Å, Te at 2.3 Å", "on_the_relaxed_bare_face": "each element's outermost atom lies at a depth of 0.0 Å for Te and 1.6 Å for Nb", "note": "The lattice lengths are the unstrained crystal's, and the bare levels the strained film's.", "bare_work_function_eV": 4.08}, "fit": "4 cells of Nb₅Te₄(100) on 2 of Lu₂O₃(110), with [010] along [001], in 148.3 Å² and 308 atoms; the film is strained by −0.9% and −1.8% in the plane and +1.7% along its normal", "values": {"electron_barrier_eV": 2.26, "hole_barrier_eV": 3.45, "work_of_separation_J_per_m2": 0.48, "shortest_distance_across_A": 2.13, "interface_dipole_eV": 1.32}, "standard_errors": {"work_of_separation_J_per_m2": 0.01, "electron_barrier_eV": 0.04, "hole_barrier_eV": 0.04, "interface_dipole_eV": 0.15, "shortest_distance_across_A": 0.01}, "definitions": {"electron_barrier_eV": "The substrate's conduction edge less the Fermi level.", "hole_barrier_eV": "The Fermi level less the substrate's valence edge.", "work_of_separation_J_per_m2": "The energy to part the interface into two relaxed slabs, with the film still strained.", "shortest_distance_across_A": "The shortest distance between an atom of the substrate and one of the film.", "interface_dipole_eV": "How far joining raises the film's levels against the substrate's, from where a common vacuum level puts them.", "standard_errors": "Rough allowances for tied endings, a field in a slab, charge in r²SCAN's bands or a semimetal's gap on the k-mesh. They aren't statistical, and leave out the method's own error."}, "search": ["the learned potential PET-MAD, with D3's dispersion, relaxed 64 placings of 2 pairs of endings, and has a work of separation of 0.72 J/m² for this one", "Lu₂O₃ ends, before relaxing and in one cell of its face, in LuO₃, Lu₃O₂ at 0.4 Å, O at 0.6 Å, Lu₃O₃ at 2.0 Å", "Nb₅Te₄ ends, before relaxing and in one cell of its face, in Te, Nb at 1.0 Å, Nb at 1.7 Å, Te at 2.3 Å"], "other_endings": ["in the same DFT with Lu₂O₃ ending in Lu₃O₃, LuO₃ at 0.4 Å, LuO₃ at 1.8 Å, Lu₃O₂ at 2.2 Å, which ranks 0.02 J/m² behind: electron barrier 2.18 eV, hole barrier 3.54 eV, dipole +1.62 eV and work of separation 0.46 J/m², with a bare ionisation energy of 6.01 eV for Lu₂O₃ and Nb–O nearest across (its joined cell's furthest atom, of O, moved 1.16 Å)", "another pair of endings ties with the first, in this ranking or in the potential's alone, so its values could have come first"], "bonding": "shortest distance across 2.13 Å (Nb–O, the film's atom first); contacts within 1.17 times their covalent radii and 0.7 Å of both atoms' shortest: Nb–O 2.0 per nm² at 2.13–2.25 Å, Te–Lu 4.7 per nm² at 2.88–3.56 Å, Nb–Lu 1.3 per nm² at 3.57–3.95 Å", "structure": {"cell_A": [[5.912, 8.36, 0.0], [-11.824, 8.36, 0.0], [0.0, 0.0, 50.4]], "symbols": "Lu O O O Lu Lu O O O Lu O Lu O O Lu Lu O O Lu O Lu O O O Lu Lu O O O Lu O Lu O O Lu Lu O O Lu O Lu O O O Lu Lu O O O Lu O Lu O O Lu Lu O O Lu O Lu O O O Lu Lu O O O Lu O Lu O O Lu Lu O O Lu O Lu O O O Lu Lu O O O Lu O Lu O O Lu Lu O O Lu O Lu O O O Lu Lu O O O Lu O Lu O O Lu Lu O O Lu O Lu O O O Lu Lu O O O Lu O Lu O O Lu Lu O O Lu O Lu O O O Lu Lu O O O Lu O Lu O O Lu Lu O O Lu O Lu O O O Lu Lu O O O Lu O Lu O O Lu Lu O O Lu O Lu O O O Lu Lu O O O Lu O Lu O O Lu Lu O O Lu O Te Nb Nb Te Nb Te Nb Nb Te Te Nb Nb Te Nb Te Nb Nb Te Te Nb Nb Te Nb Te Nb Nb Te Te Nb Nb Te Nb Te Nb Nb Te Te Nb Nb Te Nb Te Nb Nb Te Te Nb Nb Te Nb Te Nb Nb Te Te Nb Nb Te Nb Te Nb Nb Te Te Nb Nb Te Nb Te Nb Nb Te Te Nb Nb Te Nb Te Nb Nb Te Te Nb Nb Te Nb Te Nb Nb Te Te Nb Nb Te Nb Te Nb Nb Te Te Nb Nb Te Nb Te Nb Nb Te", "substrate_atoms": 200, "positions_from_the_learned_potential_A": [[1.67, 4.94, 7.66], [5.23, 7.74, 7.59], [-6.86, 9.11, 7.59], [-8.02, 13.32, 7.67], [-7.61, 11.17, 7.85], [-1.71, 7.02, 7.87], [-5.55, 11.52, 7.98], [1.95, 2.93, 7.93], [-0.44, 5.33, 7.76], [-4.77, 9.49, 8.03], [-0.74, 8.27, 9.2], [4.24, 6.38, 9.17], [1.95, 6.17, 9.33], [-0.46, 2.19, 9.48], [-4.39, 12.5, 9.42], [-7.42, 8.33, 9.5], [-5.45, 14.47, 9.6], [-7.92, 10.46, 9.84], [-10.19, 10.31, 9.8], [-5.26, 8.45, 9.86], [-1.29, 7.15, 11.16], [-5.45, 11.51, 11.21], [-7.87, 13.8, 11.18], [-0.45, 5.08, 11.3], [1.68, 5.51, 11.39], [-4.26, 9.69, 11.37], [1.97, 3.37, 11.46], [0.81, 7.6, 11.54], [-11.0, 9.11, 11.56], [-7.57, 11.65, 11.61], [3.79, 8.36, 12.88], [-4.63, 12.68, 12.96], [-2.25, 6.5, 12.97], [-8.16, 10.13, 13.12], [4.43, 6.27, 13.2], [1.48, 2.09, 13.2], [-0.7, 2.41, 13.29], [2.25, 6.04, 13.44], [1.67, 8.22, 13.44], [-6.74, 12.55, 13.52], [-4.24, 9.27, 14.77], [2.12, 3.41, 14.85], [-0.83, 4.95, 14.86], [-10.85, 9.18, 14.93], [-1.67, 7.04, 15.01], [-7.59, 11.22, 15.01], [0.45, 7.46, 15.09], [4.94, 7.13, 15.17], [-6.36, 9.41, 15.18], [1.28, 5.36, 15.25], [-6.62, 12.45, 16.5], [1.28, 2.23, 16.58], [-3.93, 10.41, 16.59], [2.51, 6.41, 16.74], [-7.39, 8.36, 16.82], [-1.48, 4.18, 16.82], [-8.42, 10.31, 16.91], [-1.98, 6.31, 17.06], [-7.19, 14.49, 17.06], [0.7, 4.27, 17.14], [-7.19, 11.36, 18.39], [0.45, 7.31, 18.47], [-10.85, 9.59, 18.48], [-6.36, 9.26, 18.55], [-4.24, 9.68, 18.63], [1.67, 5.5, 18.63], [4.94, 7.54, 18.71], [-5.08, 11.78, 18.79], [-8.04, 13.31, 18.8], [-1.67, 7.45, 18.87], [0.8, 4.16, 20.1], [-7.54, 8.51, 20.22], [-8.16, 10.69, 20.21], [-5.21, 14.35, 20.42], [-10.32, 10.45, 20.43], [-7.38, 14.64, 20.48], [2.28, 6.61, 20.55], [-3.65, 10.22, 20.74], [-1.29, 4.04, 20.64], [-9.69, 8.36, 20.74], [1.7, 5.08, 22.02], [5.11, 7.5, 22.5], [-6.66, 9.21, 22.09], [-7.86, 13.4, 22.21], [-7.53, 11.26, 22.29], [-1.77, 7.03, 22.31], [-5.4, 11.69, 22.45], [2.04, 2.98, 22.36], [-0.43, 5.28, 22.35], [-4.56, 9.58, 22.69], [-0.86, 8.31, 23.72], [4.14, 6.25, 24.04], [1.96, 6.05, 23.88], [-0.3, 2.37, 23.82], [-4.41, 12.54, 24.1], [1.28, 8.08, 24.07], [-5.94, 13.73, 25.05], [-7.9, 10.62, 24.3], [-10.02, 10.36, 24.2], [-5.21, 8.45, 24.42], [-1.29, 13.3, 7.66], [-3.64, 7.74, 7.59], [2.01, 9.11, 7.59], [-5.06, 4.96, 7.67], [1.26, 11.17, 7.85], [-4.66, 15.38, 7.87], [-2.59, 3.16, 7.98], [-1.0, 11.29, 7.93], [-3.39, 13.69, 7.76], [4.1, 9.49, 8.03], [-9.61, 8.27, 9.2], [-4.63, 6.38, 9.17], [-6.92, 6.17, 9.33], [-3.42, 10.55, 9.48], [-1.44, 4.14, 9.42], [1.44, 8.33, 9.5], [-2.49, 6.11, 9.6], [0.95, 10.46, 9.84], [-1.32, 10.31, 9.8], [3.61, 8.45, 9.86], [-4.24, 15.51, 11.16], [-2.5, 3.15, 11.21], [-4.91, 5.44, 11.18], [-3.4, 13.44, 11.3], [-7.19, 5.51, 11.39], [-1.3, 1.33, 11.37], [-0.98, 11.73, 11.46], [-8.06, 7.6, 11.54], [-2.14, 9.11, 11.56], [-4.62, 3.29, 11.61], [-5.08, 8.36, 12.88], [-1.67, 4.32, 12.96], [-5.21, 14.86, 12.97], [0.7, 10.13, 13.12], [-4.43, 6.27, 13.2], [-1.48, 10.45, 13.2], [-3.66, 10.77, 13.29], [-6.62, 6.04, 13.44], [-7.19, 8.22, 13.44], [-3.79, 4.18, 13.52], [-1.28, 0.91, 14.77], [-0.83, 11.77, 14.85], [-3.79, 13.31, 14.86], [-1.98, 9.18, 14.93], [-4.63, 15.4, 15.01], [1.28, 11.22, 15.01], [-8.42, 7.46, 15.09], [-3.93, 7.13, 15.17], [2.51, 9.41, 15.18], [-7.59, 5.36, 15.25], [-3.66, 4.09, 16.5], [-1.67, 10.59, 16.58], [-0.97, 2.05, 16.59], [-6.36, 6.41, 16.74], [1.48, 8.36, 16.82], [-4.43, 12.54, 16.82], [0.45, 10.31, 16.91], [-4.94, 14.68, 17.06], [-4.24, 6.13, 17.06], [-2.25, 12.63, 17.14], [1.67, 11.36, 18.39], [-8.42, 7.31, 18.47], [-1.98, 9.59, 18.48], [2.51, 9.26, 18.55], [-1.28, 1.32, 18.63], [-7.19, 5.5, 18.63], [-3.93, 7.54, 18.71], [-2.12, 3.41, 18.79], [-5.08, 4.95, 18.8], [-10.54, 7.45, 18.87], [-2.14, 12.54, 20.19], [1.29, 8.49, 20.24], [0.77, 10.7, 20.31], [-2.27, 5.93, 20.36], [-1.5, 10.43, 20.49], [-4.46, 6.27, 20.44], [-6.63, 6.58, 20.53], [-0.75, 1.75, 20.75], [-4.25, 12.4, 20.7], [-0.83, 8.35, 20.78], [-7.19, 5.11, 22.08], [-3.86, 7.6, 22.11], [2.09, 9.08, 22.33], [-4.97, 4.95, 22.16], [1.27, 11.21, 22.31], [-4.55, 15.52, 22.27], [-2.5, 3.25, 22.37], [-0.92, 11.22, 22.58], [-3.48, 13.66, 22.57], [-1.6, 1.19, 22.64], [-9.53, 8.46, 23.6], [-4.69, 6.5, 23.82], [-6.87, 6.46, 23.6], [-3.38, 10.73, 24.18], [-1.4, 4.25, 23.87], [-7.28, 8.51, 24.02], [-2.65, 5.88, 24.04], [0.76, 10.0, 24.97], [-1.36, 10.2, 24.38], [3.29, 8.1, 24.95], [5.32, 7.57, 42.81], [-1.11, 1.61, 41.23], [3.37, 7.95, 40.68], [1.52, 2.19, 40.15], [5.81, 8.26, 39.21], [4.1, 5.84, 38.87], [-0.46, 2.53, 38.12], [3.56, 8.22, 37.38], [1.01, 4.64, 37.12], [0.26, 0.4, 36.4], [3.57, 5.12, 36.12], [-1.25, 4.6, 35.37], [3.07, 7.54, 34.75], [1.37, 5.13, 34.12], [-0.35, 2.72, 33.49], [3.98, 5.66, 32.87], [-0.84, 5.14, 32.12], [5.4, 7.66, 31.67], [1.72, 5.65, 31.16], [-0.63, 1.92, 30.71], [3.01, 7.8, 29.98], [1.91, 2.72, 29.36], [2.91, 10.42, 28.97], [0.92, 7.59, 28.02], [-0.34, 2.18, 27.94], [3.39, 8.5, 26.95], [-2.42, 2.87, 26.21], [-3.55, 13.84, 42.81], [-9.98, 7.88, 41.23], [-5.5, 14.22, 40.68], [-7.35, 8.46, 40.15], [-3.06, 14.53, 39.21], [-4.77, 12.12, 38.87], [-9.33, 8.8, 38.12], [-5.3, 14.49, 37.38], [-7.85, 10.91, 37.12], [-8.61, 6.67, 36.4], [-5.29, 11.39, 36.12], [1.71, 2.51, 35.37], [-5.79, 13.81, 34.75], [-7.5, 11.4, 34.12], [-9.22, 8.99, 33.49], [-4.89, 11.93, 32.87], [2.11, 3.05, 32.12], [-3.36, 14.12, 31.76], [-7.12, 11.89, 31.17], [-9.84, 8.47, 30.72], [-5.54, 13.77, 29.9], [-7.22, 8.65, 29.41], [-6.12, 16.37, 28.84], [3.96, 5.79, 28.05], [-9.62, 8.78, 27.92], [-5.2, 14.22, 26.95], [-11.65, 8.53, 26.02], [-0.59, 11.75, 42.81], [-7.02, 5.79, 41.23], [-2.54, 12.13, 40.68], [-4.39, 6.37, 40.15], [-0.1, 12.44, 39.21], [-1.81, 10.03, 38.87], [-6.37, 6.71, 38.12], [-2.35, 12.4, 37.38], [-4.9, 8.82, 37.12], [-5.65, 4.58, 36.4], [-2.34, 9.3, 36.12], [-7.16, 8.78, 35.37], [-2.84, 11.72, 34.75], [-4.54, 9.31, 34.12], [-6.26, 6.9, 33.49], [-1.93, 9.84, 32.87], [-6.76, 9.32, 32.12], [-0.53, 11.86, 31.66], [-4.19, 9.84, 31.16], [-6.53, 6.11, 30.71], [-2.94, 11.97, 29.86], [-4.06, 6.89, 29.36], [-3.06, 14.62, 28.94], [-5.19, 11.6, 28.03], [-6.34, 6.4, 27.91], [-2.69, 12.55, 27.19], [-8.59, 6.79, 26.14], [2.36, 9.66, 42.81], [-4.07, 3.7, 41.23], [0.41, 10.04, 40.68], [-1.44, 4.28, 40.15], [2.85, 10.35, 39.21], [1.14, 7.94, 38.87], [-3.42, 4.62, 38.12], [0.61, 10.31, 37.38], [-1.94, 6.73, 37.12], [-2.7, 2.49, 36.4], [0.62, 7.21, 36.12], [-4.2, 6.69, 35.37], [0.12, 9.63, 34.75], [-1.59, 7.22, 34.12], [-3.3, 4.81, 33.49], [1.02, 7.75, 32.87], [-3.8, 7.23, 32.12], [2.56, 9.95, 31.81], [-1.2, 7.72, 31.16], [-3.93, 4.27, 30.72], [0.4, 9.64, 29.97], [-1.31, 4.48, 29.39], [-0.25, 12.23, 28.83], [-1.81, 9.89, 27.94], [-3.79, 4.6, 27.9], [0.98, 10.23, 26.97], [-5.93, 4.44, 25.93]], "relaxed_positions_A": [[1.67, 4.94, 7.66], [5.23, 7.74, 7.59], [-6.86, 9.11, 7.59], [-8.02, 13.32, 7.67], [-7.61, 11.17, 7.85], [-1.71, 7.02, 7.87], [-5.55, 11.52, 7.98], [1.95, 2.93, 7.93], [-0.44, 5.33, 7.76], [-4.77, 9.49, 8.03], [-0.74, 8.27, 9.2], [4.24, 6.38, 9.17], [1.95, 6.17, 9.33], [-0.46, 2.19, 9.48], [-4.39, 12.5, 9.42], [-7.42, 8.33, 9.5], [-5.45, 14.47, 9.6], [-7.92, 10.46, 9.84], [-10.19, 10.31, 9.8], [-5.26, 8.45, 9.86], [-1.29, 7.15, 11.16], [-5.45, 11.51, 11.21], [-7.87, 13.8, 11.18], [-0.45, 5.08, 11.3], [1.68, 5.51, 11.39], [-4.26, 9.69, 11.37], [1.97, 3.37, 11.46], [0.81, 7.6, 11.54], [-11.0, 9.11, 11.56], [-7.57, 11.65, 11.61], [3.79, 8.36, 12.88], [-4.63, 12.68, 12.96], [-2.25, 6.5, 12.97], [-8.16, 10.13, 13.12], [4.43, 6.27, 13.2], [1.48, 2.09, 13.2], [-0.7, 2.41, 13.29], [2.25, 6.04, 13.44], [1.67, 8.22, 13.44], [-6.74, 12.55, 13.52], [-4.24, 9.27, 14.77], [2.12, 3.41, 14.85], [-0.83, 4.95, 14.86], [-10.85, 9.18, 14.93], [-1.67, 7.04, 15.01], [-7.59, 11.22, 15.01], [0.45, 7.46, 15.09], [4.94, 7.13, 15.17], [-6.36, 9.41, 15.18], [1.28, 5.36, 15.25], [-6.62, 12.45, 16.5], [1.28, 2.23, 16.58], [-3.93, 10.41, 16.59], [2.51, 6.41, 16.74], [-7.39, 8.36, 16.82], [-1.48, 4.18, 16.82], [-8.42, 10.31, 16.91], [-1.98, 6.31, 17.06], [-7.19, 14.49, 17.06], [0.7, 4.27, 17.14], [-7.19, 11.36, 18.39], [0.45, 7.31, 18.47], [-10.85, 9.59, 18.48], [-6.36, 9.26, 18.55], [-4.24, 9.68, 18.63], [1.67, 5.5, 18.63], [4.94, 7.54, 18.71], [-5.08, 11.78, 18.79], [-8.04, 13.31, 18.8], [-1.67, 7.45, 18.87], [0.81, 4.15, 20.08], [-7.56, 8.51, 20.19], [-8.18, 10.68, 20.17], [-5.21, 14.34, 20.38], [-10.34, 10.45, 20.42], [-7.38, 14.65, 20.46], [2.28, 6.61, 20.51], [-3.64, 10.24, 20.69], [-1.29, 4.02, 20.64], [-9.7, 8.36, 20.71], [1.72, 5.1, 21.98], [5.12, 7.51, 22.36], [-6.66, 9.23, 22.02], [-7.86, 13.4, 22.16], [-7.54, 11.27, 22.23], [-1.74, 7.04, 22.28], [-5.41, 11.68, 22.37], [2.06, 3.0, 22.3], [-0.41, 5.29, 22.3], [-4.56, 9.58, 22.6], [-0.8, 8.3, 23.68], [4.14, 6.32, 23.93], [2.0, 6.14, 23.79], [-0.28, 2.39, 23.75], [-4.39, 12.52, 24.01], [1.35, 8.18, 24.0], [-5.88, 13.81, 24.84], [-7.91, 10.6, 24.21], [-10.01, 10.35, 24.1], [-5.21, 8.47, 24.31], [-1.29, 13.3, 7.66], [-3.64, 7.74, 7.59], [2.01, 9.11, 7.59], [-5.06, 4.96, 7.67], [1.26, 11.17, 7.85], [-4.66, 15.38, 7.87], [-2.59, 3.16, 7.98], [-1.0, 11.29, 7.93], [-3.39, 13.69, 7.76], [4.1, 9.49, 8.03], [-9.61, 8.27, 9.2], [-4.63, 6.38, 9.17], [-6.92, 6.17, 9.33], [-3.42, 10.55, 9.48], [-1.44, 4.14, 9.42], [1.44, 8.33, 9.5], [-2.49, 6.11, 9.6], [0.95, 10.46, 9.84], [-1.32, 10.31, 9.8], [3.61, 8.45, 9.86], [-4.24, 15.51, 11.16], [-2.5, 3.15, 11.21], [-4.91, 5.44, 11.18], [-3.4, 13.44, 11.3], [-7.19, 5.51, 11.39], [-1.3, 1.33, 11.37], [-0.98, 11.73, 11.46], [-8.06, 7.6, 11.54], [-2.14, 9.11, 11.56], [-4.62, 3.29, 11.61], [-5.08, 8.36, 12.88], [-1.67, 4.32, 12.96], [-5.21, 14.86, 12.97], [0.7, 10.13, 13.12], [-4.43, 6.27, 13.2], [-1.48, 10.45, 13.2], [-3.66, 10.77, 13.29], [-6.62, 6.04, 13.44], [-7.19, 8.22, 13.44], [-3.79, 4.18, 13.52], [-1.28, 0.91, 14.77], [-0.83, 11.77, 14.85], [-3.79, 13.31, 14.86], [-1.98, 9.18, 14.93], [-4.63, 15.4, 15.01], [1.28, 11.22, 15.01], [-8.42, 7.46, 15.09], [-3.93, 7.13, 15.17], [2.51, 9.41, 15.18], [-7.59, 5.36, 15.25], [-3.66, 4.09, 16.5], [-1.67, 10.59, 16.58], [-0.97, 2.05, 16.59], [-6.36, 6.41, 16.74], [1.48, 8.36, 16.82], [-4.43, 12.54, 16.82], [0.45, 10.31, 16.91], [-4.94, 14.68, 17.06], [-4.24, 6.13, 17.06], [-2.25, 12.63, 17.14], [1.67, 11.36, 18.39], [-8.42, 7.31, 18.47], [-1.98, 9.59, 18.48], [2.51, 9.26, 18.55], [-1.28, 1.32, 18.63], [-7.19, 5.5, 18.63], [-3.93, 7.54, 18.71], [-2.12, 3.41, 18.79], [-5.08, 4.95, 18.8], [-10.54, 7.45, 18.87], [-2.13, 12.54, 20.15], [1.28, 8.51, 20.22], [0.75, 10.69, 20.27], [-2.27, 5.93, 20.34], [-1.47, 10.44, 20.46], [-4.44, 6.25, 20.43], [-6.62, 6.58, 20.49], [-0.74, 1.78, 20.72], [-4.23, 12.4, 20.68], [-0.84, 8.36, 20.74], [-7.17, 5.1, 22.02], [-3.83, 7.61, 22.05], [2.1, 9.09, 22.2], [-4.97, 4.95, 22.12], [1.26, 11.19, 22.36], [-4.56, 15.49, 22.22], [-2.49, 3.25, 22.34], [-0.94, 11.25, 22.47], [-3.47, 13.64, 22.5], [-1.63, 1.18, 22.65], [-9.51, 8.46, 23.5], [-4.68, 6.51, 23.73], [-6.85, 6.48, 23.51], [-3.34, 10.73, 24.01], [-1.38, 4.26, 23.81], [-7.27, 8.51, 23.93], [-2.65, 5.89, 23.94], [0.86, 10.24, 24.54], [-1.32, 10.19, 24.28], [3.44, 8.29, 24.61], [5.23, 7.51, 42.7], [-1.2, 1.55, 41.12], [3.28, 7.89, 40.57], [1.43, 2.13, 40.04], [5.72, 8.19, 39.1], [4.01, 5.78, 38.76], [-0.55, 2.47, 38.01], [3.48, 8.16, 37.27], [0.93, 4.57, 37.01], [0.17, 0.34, 36.29], [3.49, 5.05, 36.01], [-1.33, 4.54, 35.26], [2.99, 7.48, 34.64], [1.28, 5.06, 34.01], [-0.43, 2.65, 33.38], [3.89, 5.59, 32.76], [-0.93, 5.07, 32.01], [5.3, 7.61, 31.55], [1.65, 5.62, 31.04], [-0.73, 1.89, 30.61], [2.91, 7.77, 29.83], [1.83, 2.68, 29.29], [2.82, 10.38, 28.83], [0.88, 7.61, 27.77], [-0.39, 2.14, 27.84], [3.4, 8.52, 26.8], [-2.45, 2.88, 26.1], [-3.64, 13.78, 42.7], [-10.06, 7.82, 41.12], [-5.58, 14.16, 40.57], [-7.44, 8.4, 40.04], [-3.15, 14.46, 39.1], [-4.86, 12.05, 38.76], [-9.41, 8.74, 38.01], [-5.39, 14.43, 37.27], [-7.94, 10.84, 37.01], [-8.7, 6.61, 36.29], [-5.38, 11.32, 36.01], [1.62, 2.45, 35.26], [-5.88, 13.75, 34.64], [-7.59, 11.33, 34.01], [-9.3, 8.92, 33.38], [-4.98, 11.86, 32.76], [2.02, 2.98, 32.01], [-3.45, 14.07, 31.72], [-7.19, 11.85, 31.06], [-9.91, 8.38, 30.61], [-5.58, 13.73, 29.85], [-7.28, 8.6, 29.32], [-6.21, 16.32, 28.71], [3.9, 5.76, 27.77], [-9.69, 8.76, 27.84], [-5.19, 14.22, 26.82], [-11.65, 8.55, 25.92], [-0.68, 11.69, 42.7], [-7.11, 5.73, 41.12], [-2.63, 12.07, 40.57], [-4.48, 6.31, 40.04], [-0.19, 12.37, 39.1], [-1.9, 9.96, 38.76], [-6.46, 6.65, 38.01], [-2.43, 12.34, 37.27], [-4.99, 8.75, 37.01], [-5.74, 4.52, 36.29], [-2.43, 9.23, 36.01], [-7.25, 8.72, 35.26], [-2.92, 11.66, 34.64], [-4.63, 9.24, 34.01], [-6.35, 6.83, 33.38], [-2.02, 9.77, 32.76], [-6.84, 9.25, 32.01], [-0.61, 11.79, 31.55], [-4.25, 9.8, 31.05], [-6.65, 6.06, 30.6], [-3.0, 11.97, 29.83], [-4.13, 6.85, 29.27], [-3.14, 14.58, 28.86], [-5.2, 11.61, 27.93], [-6.39, 6.35, 27.82], [-2.67, 12.58, 27.13], [-8.6, 6.81, 26.06], [2.28, 9.6, 42.7], [-4.15, 3.64, 41.12], [0.33, 9.98, 40.57], [-1.53, 4.22, 40.04], [2.77, 10.28, 39.1], [1.06, 7.87, 38.76], [-3.5, 4.56, 38.01], [0.52, 10.25, 37.27], [-2.03, 6.66, 37.01], [-2.79, 2.43, 36.29], [0.53, 7.14, 36.01], [-4.29, 6.63, 35.26], [0.03, 9.57, 34.64], [-1.67, 7.15, 34.01], [-3.39, 4.74, 33.38], [0.94, 7.68, 32.76], [-3.89, 7.16, 32.01], [2.47, 9.87, 31.7], [-1.27, 7.68, 31.03], [-4.0, 4.19, 30.59], [0.35, 9.57, 29.83], [-1.39, 4.43, 29.31], [-0.29, 12.16, 28.71], [-1.86, 9.86, 27.68], [-3.86, 4.6, 27.78], [0.94, 10.28, 26.79], [-5.95, 4.47, 25.82]], "largest_force_eV_per_A": 0.051}, "notes_on_the_results": {"known_limit": "Against measurements of liquid metals on crystals with a gap, this method's works of separation did worse than predicting no change. They are those of ideal, clean faces, and can be many times the measured ones, above all on diamond, SiC and nitrides. Where our DFT code holds a lanthanide's 4f shell in the core, it uses pslibrary's PAW files with an added f projector. That projector was set by agreement with VASP, so a repeat in VASP isn't wholly independent. "}, "run_times": ["structure search with the learned potential PET-MAD and D3 (308 atoms): 657 s on 16 vCPUs (Intel Xeon).", "r²SCAN+rVV10 potentials and edges of a bulk crystal in our DFT code (40 atoms): 13 s on 16 vCPUs (AMD EPYC).", "HSE06 band edges of a bulk crystal in our DFT code (40 atoms): 102 s on 60 vCPUs (AMD EPYC).", "r²SCAN+rVV10 relaxation of a slab in our DFT code, 6 runs (308 atoms): 2,238 to 7,780 s each on 60 vCPUs (AMD EPYC, Intel Xeon).", "r²SCAN+rVV10 single point of a slab in our DFT code, 2 runs (308 atoms): 3,178 to 5,014 s each on 60 vCPUs (AMD EPYC, Intel Xeon).", "r²SCAN+rVV10 relaxation of a slab in our DFT code, 2 runs (200 atoms): 2,038 to 2,432 s each on 16 vCPUs (AMD EPYC).", "r²SCAN+rVV10 single point of a slab in our DFT code, 2 runs (200 atoms): 1,105 to 1,216 s each on 16 vCPUs (AMD EPYC).", "r²SCAN+rVV10 relaxation of a slab in our DFT code (108 atoms): 660 s on 16 vCPUs (AMD EPYC).", "r²SCAN+rVV10 single point of a slab in our DFT code (108 atoms): 118 s on 16 vCPUs (AMD EPYC)."]}